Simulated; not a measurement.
{"formula": "Ba4LaIr3O12", "space_group": "C2/m", "property": "magnetic ground state among collinear orders", "method": {"name": "r²SCAN", "program": "The DFT code, and the DFT code for spin–orbit coupling, in r²SCAN's locally collinear form", "known_error": "On insulators without a U in our tests, it told rightly whether a magnet has a net moment or is an antiferromagnet in 124 of 135, missed measured ordered moments by 0.4 μB on average, and gave an order to 9 of 22 that really have none. Its competing phases and elements may have used one too. Put on one zero, their energies agreed within 0.13 meV per atom in nine of ten, but about one magnetic run in fifty ended in another state."}, "notes": ["The moments are spins alone, and a site's is that within a sphere whose radius is about 0.4 of its atom's shortest bond. That holds only a third to three quarters of a 4d or 5d ion's spin.", "A label such as Ir2 counts that element's sites, in the structure's order.", "The values with spin–orbit coupling rest on a further run, with no atom moved and the spins started along c. All the others leave it out.", "The magnetic orders were compared without spin–orbit coupling, which is strong on Ir, and can change which is lowest."], "caution": "Some of these results are doubtful; see the notes after them.", "values": {"magnetic_order": "antiferromagnetic", "kind_of_order_is_decided_in_this_method": true, "net_moment_μB_per_formula_unit": 0.0, "site_moments_μB": {"Ir2": [0.45, -0.45], "O1": [0.13, -0.13], "O2": [0.09, -0.09], "O3": [0.04, -0.04], "O4": [0.03, -0.03]}, "with_spin_orbit": {"sizes_of_spin_moments_μB": {"Ir": {"from": 0.0, "to": 0.45}}}, "without_it_on_the_same_k_points": {"sizes_of_spin_moments_μB": {"Ir": {"from": 0.0, "to": 0.46}}}, "list_of_orders": [{"order": "the ground state's order (spins opposed in all of the Ir2–Ir2 pairs at 5.05 Å, none at 5.94 Å and 1/3 at 5.99 Å)", "energy_meV_per_magnetic_atom": -6.3}, {"order": "spins opposed in all of the Ir2–Ir2 pairs at 5.05 Å, half at 5.94 Å and 2/3 at 5.99 Å", "energy_meV_per_magnetic_atom": -2.3}, {"order": "spins opposed in all of the Ir2–Ir2 pairs at 5.05 Å, all at 5.94 Å and none at 5.99 Å", "energy_meV_per_magnetic_atom": -1.8}, {"order": "parallel spins", "energy_meV_per_magnetic_atom": 0}]}, "structure": {"cell": {"a": 10.251, "b": 5.995, "c": 10.751, "beta": 111.83}, "sites": [["Ba", "4i", 0.1281, 0, 0.3905], ["Ba", "4i", 0.2732, 0, 0.8428], ["La", "2a", 0, 0, 0], ["Ir", "2d", 0, 0.5, 0.5], ["Ir", "4i", 0.4324, 0, 0.2482], ["O", "4i", 0.2473, 0, 0.1127], ["O", "4i", 0.374, 0, 0.6061], ["O", "8j", 0.0111, 0.2641, 0.8465], ["O", "8j", 0.1129, 0.2637, 0.6328]], "relaxed_in": "r²SCAN", "starting_structure": "a guess, made by putting other elements into another crystal's structure, and relaxing or resizing it with learned potentials"}, "ground_state": {"method": "r²SCAN", "program": "The DFT code, and the DFT code for spin–orbit coupling, in r²SCAN's locally collinear form", "energy_above_hull_meV_per_atom": 0}, "notes_on_the_results": {"notes": ["By their coarse meshes of k-points, the list's energies can be several meV off.", "Spins are opposed in all of the Ir2–Ir2 pairs at 5.07 Å and in none at 5.94 Å. The spins form alternating (001) layers, 5.0 Å apart.", "This is the lowest state found from ten collinear starts. The list's distances and energies, per magnetic atom, are from rougher runs with fewer k-points, on the structure relaxed from parallel spins. With the two compared states relaxed and with the full k-points, this state lies 8.6 meV per magnetic atom below parallel spins. The list leaves out further states, from +4.7 up. The atoms that count as magnetic here are 2/3 of the Ir.", "Without a U, the gap in r²SCAN of a compound with moments on an open d shell can be several times too narrow.", "The two runs' gaps are 0.20 eV with the coupling and 0.16 eV without it. The gap with the coupling is given as it stands, so its difference from the ground state's own gap includes the change of PAW data. The spins' common axis was held where it started, and another may be lower in energy.", "With spin–orbit coupling, Ir's spin density can point many ways within each atom, and r²SCAN has no unique form for that. The run with it takes the locally collinear form, which follows the spin's direction at each point. The gap and Ir's spin can depend strongly on that choice, and on the code. The projected form, which is the DFT code's default and takes only the spin along one axis, tends to give narrower gaps, and the multicollinear form wider ones. None is known to be the most accurate.", "The integral of the spin density's size, whatever its direction, is 2.34 μB per formula unit with the coupling and 2.39 without it."]}}